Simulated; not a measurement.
{"formula": "CaRhGe2", "space_group": "Cmcm", "property": "orbital make-up of the electronic states", "method": {"name": "r²SCAN, with Löwdin's projections of the states", "program": "our DFT code", "known_error": "In our tests on 61 crystals, our DFT code and VASP agreed within 0.05 eV on a centre and 1 point on a share nine times in ten, but another choice of orbitals often changes a share by 10 to 60% of itself, and typically moves a centre by 0.1 eV, or by 0.3 for an early metal's d and 0.7 for a metal's p."}, "notes": ["Our DFT code projects the states on free atoms' orbitals, made orthogonal by Löwdin's method, and our own script averages over energy, so counts and shares are approximate.", "A shell's centre is the mean energy of the middle 80% of its filled states, over all its element's atoms, and its marks are the means around their 10% and 90% points. Its count includes its share of the bonds, so a formally empty shell has one too.", "Energies are from the Fermi level, and states are counted down to −12 eV, or −17 for Ge 4s and Ge 4p. A shell may have gaps between its marks, so its centre is a mean and needn't be a level. Weight in a distant band can pull a mark far out, and the centre too.", "Densities of states are of both spins, and are converged to about 5%, except beside narrow peaks and in dips. Those at the Fermi level are averaged over about 0.1 eV, so beside a steep edge they take in its tail.", "The rest of the states lies in shells that aren't named, such as most elements' outer s, or in no orbital, as between the atoms. Most metals' empty p shells aren't projected on, so their neighbours' counts and shares take in part of that weight.", "The empty d shell of Ca is projected on for the shares, and not for the counts.", "The d shell of Ca is wide enough to take in part of the neighbours' states, so its weight at the Fermi level can be too high."], "values": {"filled_shells": {"Rh 4d": {"electrons_per_atom": 8.5, "centre_eV": -2.82, "lower_mark_eV": -5.0, "upper_mark_eV": -1.1}, "Ge 4s": {"electrons_per_atom": 1.5, "centre_eV": -8.69, "lower_mark_eV": -10.9, "upper_mark_eV": -3.2}, "Ge 4p": {"electrons_per_atom": 2.9, "centre_eV": -3.18, "lower_mark_eV": -6.7, "upper_mark_eV": -0.7}}, "states_at_the_fermi_level_per_eV_per_atom": 0.4, "mean_states_per_eV_per_atom_in_ranges_from_the_fermi_level": {"−1.5 to 0 eV": 0.53, "−0.3 to 0 eV": 0.42, "0 to 0.3 eV": 0.38, "0 to 1.5 eV": 0.33}, "shares_at_the_fermi_level_percent": {"Ge 4p": 40, "Rh 4d": 29, "Ca 3d": 17, "Ge 4s": 8, "the rest": 6}, "states_at_the_fermi_level_per_eV_per_atom_of_its_element": {"Ca 3d": 0.27, "Rh 4d": 0.48, "Ge 4s": 0.066, "Ge 4p": 0.32}}, "structure": {"cell": {"a": 4.137, "b": 10.692, "c": 6.815}, "sites": [["Ca", "4c", 0, 0.0672, 0.25], ["Rh", "4c", 0, 0.7912, 0.25], ["Ge", "8f", 0, 0.3492, 0.0515]], "relaxed_in": "r²SCAN", "starting_structure": "a guess, made by putting other elements into another crystal's structure, and relaxing or resizing it with learned potentials"}, "ground_state": {"method": "r²SCAN", "program": "our DFT code", "energy_above_hull_meV_per_atom": 88, "magnetic_order": "none"}, "notes_on_the_results": {"notes": ["Within 1.5 eV of the Fermi level the density of states, per eV and atom and averaged over about 0.1 eV, is highest (0.73) at −1.45 eV. Within 1.5 eV of the Fermi level it is lowest (0.28) at +1.25 eV."]}, "run_times": {"this_property": ["Our DFT code, r²SCAN single point with density of states, 2 runs (8 atoms, 405 k-points, 2,890-point k-mesh for the density of states): 26 to 30 s each on 16 vCPUs (AMD EPYC).", "Of these, the runs added for the analysis of the shells (methods run: r²SCAN) used 6.9 vCPU-minutes.", "Of these, the runs added for the analysis of the Fermi level (methods run: r²SCAN) used 8.0 vCPU-minutes.", "A calculation may also rest on runs that weren't added for it."]}}